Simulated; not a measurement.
{"formula": "HfNi", "space_group": "Cmcm", "property": "orbital make-up of the electronic states", "method": {"name": "r²SCAN, with Löwdin's projections of the states", "program": "our DFT code", "known_error": "In our tests on 61 crystals, our DFT code and VASP agreed within 0.05 eV on a centre and 1 point on a share nine times in ten, but another choice of orbitals often changes a share by 10 to 60% of itself, and typically moves a centre by 0.1 eV, or by 0.3 for an early metal's d and 0.7 for a metal's p."}, "notes": ["Our DFT code projects the states on free atoms' orbitals, made orthogonal by Löwdin's method, and our own script averages over energy, so counts and shares are approximate.", "A shell's centre is the mean energy of the middle 80% of its filled states, over all its element's atoms, and its marks are the means around their 10% and 90% points. Its count includes its share of the bonds, so a formally empty shell has one too.", "Energies are from the Fermi level, and states are counted down to −12 eV, or −17 for Hf 5d. A shell may have gaps between its marks, so its centre is a mean and needn't be a level. Weight in a distant band can pull a mark far out, and the centre too.", "Densities of states are of both spins, and are converged to about 5%, except beside narrow peaks and in dips. Those at the Fermi level are averaged over about 0.1 eV, so beside a steep edge they take in its tail.", "The rest of the states lies in shells that aren't named, such as most elements' outer s, or in no orbital, as between the atoms. Most metals' empty p shells aren't projected on, so their neighbours' counts and shares take in part of that weight.", "These states are calculated without spin–orbit coupling, which would split Hf 5d."], "structure": {"cell": {"a": 3.214, "b": 9.832, "c": 4.045}, "sites": [["Hf", "4c", 0, 0.1395, 0.25], ["Ni", "4c", 0, 0.4163, 0.25]], "relaxed_in": "r²SCAN", "starting_structure": "a guess, made by putting other elements into another crystal's structure, and relaxing or resizing it with learned potentials"}, "values": {"filled_shells": {"Hf 5d": {"electrons_per_atom": 3.1, "centre_eV": -2.46, "lower_mark_eV": -4.5, "upper_mark_eV": -0.4}, "Ni 3d": {"electrons_per_atom": 8.8, "centre_eV": -2.49, "lower_mark_eV": -3.6, "upper_mark_eV": -1.5}}, "states_at_the_fermi_level_per_eV_per_atom": 0.56, "mean_states_per_eV_per_atom_in_ranges_from_the_fermi_level": {"−1.5 to 0 eV": 0.71, "−0.3 to 0 eV": 0.64, "0 to 0.3 eV": 0.5, "0 to 1.5 eV": 0.84}, "shares_at_the_fermi_level_percent": {"Hf 5d": 59, "Ni 3d": 19, "the rest": 21}, "states_at_the_fermi_level_per_eV_per_atom_of_its_element": {"Hf 5d": 0.67, "Ni 3d": 0.22}}, "ground_state": {"method": "r²SCAN", "program": "our DFT code", "energy_above_hull_meV_per_atom": 0, "magnetic_order": "none"}, "notes_on_the_results": {"notes": ["Within 1.5 eV of the Fermi level the density of states, per eV and atom and averaged over about 0.1 eV, is highest (1.24) at +0.65 eV. Within 1.5 eV of the Fermi level it is lowest (0.49) at +0.15 eV.", "The remaining notes are on the crystal's structure and ground state.", "The crystal's relaxation began in space group P2_1/m with 4 atoms in the primitive cell, and ended within 0.03 Å of the higher symmetry of space group Cmcm."]}, "run_times": {"this_property": ["Our DFT code, r²SCAN single point with density of states (4 atoms, 756 k-points, 4,704-point k-mesh for the density of states): 32 s on 16 vCPUs (Intel Xeon)."]}}